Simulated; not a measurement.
{"formula": "CsVSe2S", "space_group": "P-1", "property": "effective masses", "method": {"name": "r²SCAN+rVV10 without spin–orbit coupling or phonons, as the bare bands' conductivity masses, averaged over each edge's carriers at 300 K", "program": "The DFT code and BoltzTraP2 26.3.1"}, "notes": ["A carrier's mass is the harmonic mean over directions.", "The distance to the next band is the least at one k-point, among the states within 0.1 eV of the edge.", "The moments are held in their order, which a real crystal may have lost at 300 K. Another order, even of nearly the same energy, can halve or double a heavy mass.", "Values are capped at 50 mₑ. A heavier mass is only rough, and the interpolation's noise can make it far too light.", "The remaining notes are on the crystal's structure and ground state.", "Without a U, the gap in r²SCAN+rVV10 of a compound with moments on an open d shell can be several times too narrow.", "r²SCAN+rVV10 can choose the wrong magnetic order, or give one to a crystal that really has none."], "caution": "Some of these results are doubtful; see the notes after them.", "values": {"electron_mass_mₑ": 5.6, "electron_masses_by_direction_mₑ": {"at 2° from a": 2.2, "at 15° from c": 15, "at 13° from the normal to the ac plane": 48}, "electron_density_of_states_mass_mₑ": 7.4, "effective_density_of_conduction_states_at_300_K_per_cm3": 5e+20, "distance_to_the_next_conduction_band_of_its_spin_eV": 0.06, "hole_mass_mₑ": 2.0, "hole_masses_by_direction_mₑ": {"along a": 0.67, "at 17° from b": 44, "at 6° from the normal to the ab plane": "over 50"}, "hole_density_of_states_mass_mₑ": 4.9, "effective_density_of_valence_states_at_300_K_per_cm3": 2.7e+20, "distance_to_the_next_valence_band_of_its_spin_eV": 0.43}, "structure": {"cell": {"a": 6.032, "b": 7.453, "c": 8.091, "alpha": 120.45, "beta": 96.03, "gamma": 106.57}, "sites": [["Cs", "2i", 0.2634, 0.2986, 0.1244], ["V", "2i", 0.2175, 0.9395, 0.5022], ["Se", "2i", 0.1894, 0.6709, 0.5983], ["Se", "2i", 0.3699, 0.8861, 0.2346], ["S", "2i", 0.1829, 0.2675, 0.6791]], "relaxed_in": "r²SCAN+rVV10", "starting_structure": "a guess, made by putting other elements into another crystal's structure, and relaxing or resizing it with learned potentials"}, "ground_state": {"method": "r²SCAN+rVV10", "program": "dft", "energy_above_hull_meV_per_atom": 4, "magnetic_order": "antiferromagnetic"}, "notes_on_the_results": {"notes": ["Holes: 0.67 mₑ along a, 43.5 at 17° from b and 85 at 6° from the normal to the ab plane, with a harmonic mean of 1.97. Their density-of-states mass, with all bands and valleys, is 4.87 mₑ. At the edge's own wavevector, the next band of its spin lies 0.55 eV lower. Among the states within 0.1 eV of the edge, that vertical distance falls to about 0.43 eV.", "The gap of these bands, 0.47 eV, is well under HSE06's, 1.17, but HSE06 can overstate the gaps of such compounds, so either may be the nearer.", "The real crystal may be a metal, without these band edges.", "The magnetic cell is twice as large as the crystal's primitive cell. That folds the bands, so the next band can be the same one, brought from another wavevector."], "on_the_method": {"known_error": "We have no test on magnets or on bands as narrow as its electrons', whose masses depend strongly on the functional, and whose real carriers often hop as small polarons."}}, "run_times": {"this_property": ["r²SCAN+rVV10 single point with band energies, 6 runs (20 atoms, 90 k-points, spin-polarised): from 50 s (bands at 2 k-points) to 2.6 min (bands at 320 k-points) on 16 vCPUs, summing to 8.5 min.", "BoltzTraP2, band interpolation and Boltzmann transport (20 atoms, 10 bands, 569 irreducible k-points): 6 s on 4 vCPUs (AMD EPYC).", "Together these used 2.3 vCPU-hours."]}}